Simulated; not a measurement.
{"formula": "FrBi(SeO4)2", "space_group": "R-3", "property": "orbital make-up of the electronic states", "method": {"name": "r²SCAN, with Löwdin's projections of the states", "program": "our DFT code", "known_error": "In our tests on 61 crystals, our DFT code and VASP agreed within 0.05 eV on a centre and 1 point on a share nine times in ten, but another choice of orbitals often changes a share by 10 to 60% of itself, and typically moves a centre by 0.1 eV, or by 0.3 for an early metal's d and 0.7 for a metal's p."}, "notes": ["Our DFT code projects the states on free atoms' orbitals, made orthogonal by Löwdin's method, and our own script averages over energy, so counts and shares are approximate.", "A shell's centre is the mean energy of the middle 80% of its filled states, over all its element's atoms, and its marks are the means around their 10% and 90% points. Its count includes its share of the bonds, so a formally empty shell has one too.", "What a shell has below the lowest energy that is counted, as in the 2s bands of N, O and F, is left out, so its count can be short.", "Energies are from the valence-band top, and states are counted down to −12 eV, or −17 for Bi 6s. A shell may have gaps between its marks, so its centre is a mean and needn't be a level. Weight in a distant band can pull a mark far out, and the centre too.", "The shares of the highest filled and the lowest empty state are means over any states that are degenerate with them. Those within 0.3 eV can differ, since a flatter band nearby can outweigh that state.", "The rest of the states lies in shells that aren't named, such as most elements' outer s, or in no orbital, as between the atoms. At the lowest empty state it is so large that the named shells are a poor description. Most metals' empty p shells aren't projected on, so their neighbours' counts and shares take in part of that weight.", "These states are calculated without spin–orbit coupling, which would split Bi 6p and Se 4p.", "The remaining notes are on the crystal's structure and ground state.", "Nearly all the compounds of Fr from which the hull is built are copies of like elements' compounds, so a missing competing phase is likelier than usual.", "With spin–orbit coupling a gap in r²SCAN is usually too narrow, so it needn't be nearer the real one than the gap without."], "structure": {"cell": {"a": 5.366, "c": 27.639}, "sites": [["Fr", "3a", 0, 0, 0], ["Bi", "3b", 0, 0, 0.5], ["Se", "6c", 0, 0, 0.2379], ["O", "6c", 0, 0, 0.2965], ["O", "18f", 0.0058, 0.2934, 0.2173]], "relaxed_in": "r²SCAN", "starting_structure": "a guess, made by putting other elements into another crystal's structure, with its cell estimated from like compounds, by learned potentials and a fit to DFT's volumes"}, "values": {"filled_shells": {"Bi 6s": {"electrons_per_atom": 1.9, "centre_eV": -7.74, "lower_mark_eV": -11.0, "upper_mark_eV": -0.3}, "Bi 6p": {"electrons_per_atom": 1.1, "centre_eV": -4.42, "lower_mark_eV": -8.3, "upper_mark_eV": -2.0}, "Se 4p": {"electrons_per_atom": 1.4, "centre_eV": -5.42, "lower_mark_eV": -6.4, "upper_mark_eV": -3.3}, "O 2p": {"electrons_per_atom": 4.9, "centre_eV": -2.39, "lower_mark_eV": -6.3, "upper_mark_eV": -0.6}}, "shares_within_0.3_eV_of_the_valence_band_top_percent": {"O 2p": 84, "Bi 6s": 13, "the rest": 3}, "shares_within_0.3_eV_of_the_conduction_band_bottom_percent": {"Bi 6p": 32, "O 2p": 28, "Se 4p": 1, "the rest": 39}, "shares_of_the_highest_filled_state_percent": {"O 2p": 83, "Bi 6s": 13, "the rest": 3}, "shares_of_the_lowest_empty_state_percent": {"Bi 6p": 30, "O 2p": 26, "Se 4p": 1, "the rest": 43}}, "ground_state": {"method": "r²SCAN", "program": "our DFT code", "energy_above_hull_meV_per_atom": 0, "magnetic_order": "none"}, "notes_on_the_results": {"notes": ["The remaining notes are on the crystal's structure and ground state.", "Without spin–orbit coupling, a wide gap in r²SCAN of an oxide of Bi is typically within about 10% of the measured edge of absorption."]}, "run_times": {"this_property": ["Our DFT code, r²SCAN single point with density of states (12 atoms, 6×6×6 k-mesh, 12×12×12 k-mesh for the density of states): 46 s on 16 vCPUs (Intel Xeon)."]}}